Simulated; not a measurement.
{"formula": "AcCrPoO6", "space_group": "P-31c", "property": "effective masses", "method": {"name": "r²SCAN without spin–orbit coupling or phonons, as the bare bands' conductivity masses, averaged over each edge's carriers at 300 K", "program": "The DFT code and BoltzTraP2 26.3.1"}, "notes": ["A carrier's mass is the harmonic mean over directions.", "The distance to the next band is the least at one k-point, among the states within 0.1 eV of the edge.", "The masses are averaged over magnetic domains.", "Spin–orbit coupling on its heavy atoms can change the masses markedly.", "The moments are held in their order, which a real crystal may have lost at 300 K. Another order, even of nearly the same energy, can halve or double a heavy mass.", "The remaining notes are on the crystal's structure and ground state.", "Nearly all the compounds of Po from which the hull is built are copies of like elements' compounds, so a missing competing phase is likelier than usual.", "r²SCAN can choose the wrong magnetic order, or give one to a crystal that really has none."], "caution": "Some of these results are doubtful; see the notes after them.", "structure": {"cell": {"a": 5.327, "c": 10.792}, "sites": [["Cr", "2c", "1/3", "2/3", 0.25], ["Ac", "2b", 0, 0, 0], ["Po", "2d", "2/3", "1/3", 0.25], ["O", "12i", -0.0163, 0.3649, 0.6462]], "relaxed_in": "r²SCAN", "starting_structure": "a guess, made by putting other elements into another crystal's structure, with its cell estimated from like compounds, by learned potentials and a fit to DFT's volumes"}, "values": {"electron_mass_mₑ": 2.2, "electron_masses_by_direction_mₑ": {"in the ab plane": 2.2, "along c": 2.4}, "electron_density_of_states_mass_mₑ": 2.0, "effective_density_of_conduction_states_at_300_K_per_cm3": 7.3e+19, "distance_to_the_next_conduction_band_of_its_spin_eV": 0.03, "hole_mass_mₑ": 5.9, "hole_masses_by_direction_mₑ": {"in the ab plane": 4.9, "along c": 9.5}, "hole_density_of_states_mass_mₑ": 7.0, "effective_density_of_valence_states_at_300_K_per_cm3": 4.7e+20, "distance_to_the_next_valence_band_of_its_spin_eV": 0.0}, "ground_state": {"method": "r²SCAN", "program": "dft", "energy_above_hull_meV_per_atom": 143, "magnetic_order": "antiferromagnetic"}, "notes_on_the_results": {"notes": ["The gap of these bands, 0.78 eV, is well under HSE06's, 2.00, but HSE06 can overstate the gaps of such compounds, so either may be the nearer.", "The magnetic cell is twice as large as the crystal's primitive cell. That folds the bands, so the next band can be the same one, brought from another wavevector.", "The remaining notes are on the crystal's structure and ground state.", "A non-collinear magnetic order, of which none was calculated, is likely to be lower.", "The ground state's band edges weren't searched for again with spin–orbit coupling, so its gap with that may be too wide.", "Without a U, the gap in r²SCAN of a compound with moments on an open d shell can be several times too narrow."], "on_the_method": {"known_error": "We have no test on magnets or on bands as narrow as its holes', whose masses depend strongly on the functional, and whose real carriers often hop as small polarons."}}, "run_times": {"this_property": ["r²SCAN single point with band energies, 5 runs (36 atoms, 72 k-points, spin-polarised): from 64 s (bands at 36 k-points) to 9.4 min (bands at 236 k-points) on 16 vCPUs, summing to 34 min.", "BoltzTraP2, band interpolation and Boltzmann transport (36 atoms, 20 bands, 409 irreducible k-points): 5 s on 4 vCPUs (Intel Xeon).", "Together these used 9.1 vCPU-hours."]}}